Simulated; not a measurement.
{"series": "Pairs of Zr on a site of Sc with a defect on a site of Sc in bixbyite Sc2O3, at the charge -1", "what_changes": "the partner", "about": "These values are gathered from the members' own records, and the series may have further members that aren't given here. A pair of members is compared in the methods that have both. The methods disagree on it if two put it in opposite orders, each by more than any stated margin, and it's otherwise too close to tell if one is within that margin. Signs are counted likewise. A percentage is null where the mean size is within the margin. Agreement between methods doesn't show that they're right.", "quantities": [{"quantity": "the relaxation volume with the Fermi level tied to the valence band's edge, in Å³", "methods_and_checks": ["Plane-wave PAW DFT, from supercells' stresses, with each method on its own lattice. Against measurements, and as a share of their mean size, HSE06 missed the volumes of 12 dopants in Si, Ge, GaAs and diamond by 20% on average, the pressure shifts of 16 levels in Si, Ge, GaAs and InP by 19%, and the traceless dipoles of 6 defects in Si and diamond by 26%, with every clear sign right. Most of those levels' shifts are largely the band's own. No other host was checked, and so no oxide or nitride."], "members": [{"member": "Al on a site of Sc", "HSE06": -2.4, "DD-r²SCAN": -2.6, "r²SCAN": -2.4}, {"member": "Zr on a site of Sc", "HSE06": 8.4, "DD-r²SCAN": 8.5, "r²SCAN": 8.7}], "agreement": {"margin": 0.7, "all methods": {"on_each_member's_sign": {"agree": 2, "disagree": 0}, "on_each_pair's_order": {"agree": 1, "disagree": 0}}, "DD-r²SCAN against HSE06": {"on_each_member's_sign": {"agree": 2, "disagree": 0}, "on_each_pair's_order": {"agree": 1, "disagree": 0}, "mean_difference": -0.05, "mean_absolute_difference_as_percent_of_the_mean_size": 2.8, "mean_absolute_difference_in_changes_between_members_as_percent_of_their_mean_size": 2.8}, "r²SCAN against HSE06": {"on_each_member's_sign": {"agree": 2, "disagree": 0}, "on_each_pair's_order": {"agree": 1, "disagree": 0}, "mean_difference": 0.15, "mean_absolute_difference_as_percent_of_the_mean_size": 2.8, "mean_absolute_difference_in_changes_between_members_as_percent_of_their_mean_size": 2.8}}}]}